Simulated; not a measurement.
{"formula": "Cs3Nb5O14", "space_group": "P31m", "property": "effective masses", "method": {"name": "r²SCAN without spin–orbit coupling or phonons, as the bare bands' conductivity masses, averaged over each edge's carriers at 300 K", "program": "The DFT code and BoltzTraP2 26.3.1", "known_error": "We have no test on bands as narrow as its holes', whose masses depend strongly on the functional, and whose real carriers often hop as small polarons, while in our tests the electrons' masses of 12 semiconductors were 8% off HSE06's."}, "notes": ["A carrier's mass is the harmonic mean over directions.", "The distance to the next band is the least at one k-point, among the states within 0.1 eV of the edge.", "Values are capped at 50 mₑ. A heavier mass is only rough, and the interpolation's noise can make it far too light.", "The remaining notes are on the crystal's structure and ground state.", "In a wide-gap oxide of Ti, V, Nb, Ta, Mo or W, the gap in r²SCAN is typically 0 to 15% below the measured edge of absorption, by our tests."], "values": {"electron_mass_mₑ": 1.6, "electron_masses_by_direction_mₑ": {"in the ab plane": 1.1, "along c": 35}, "electron_density_of_states_mass_mₑ": 4.1, "effective_density_of_conduction_states_at_300_K_per_cm3": 2.1e+20, "conduction_bottom_at": "Γ", "distance_to_the_next_conduction_band_eV": 0.0, "hole_mass_mₑ": 7.8, "hole_masses_by_direction_mₑ": {"in the ab plane": 5.3, "along c": "over 50"}, "hole_density_of_states_mass_mₑ": 13, "effective_density_of_valence_states_at_300_K_per_cm3": 1.1e+21, "valence_top_at": "L", "distance_to_the_next_valence_band_eV": 0.02}, "structure": {"cell": {"a": 9.326, "c": 5.644}, "sites": [["Cs", "3c", 0.3807, 0, 0], ["Nb", "2b", "1/3", "2/3", 0.4864], ["Nb", "3c", 0.7704, 0, 0.5029], ["O", "2b", "1/3", "2/3", 0.7988], ["O", "3c", 0.1689, 0, 0.4458], ["O", "3c", 0.7447, 0, 0.8082], ["O", "6d", 0.1674, 0.7089, 0.3798]], "relaxed_in": "r²SCAN", "starting_structure": "a guess, made by putting other elements into a known structure and scaling its cell"}, "ground_state": {"method": "r²SCAN", "program": "dft", "energy_above_hull_meV_per_atom": 68, "magnetic_order": "none"}, "notes_on_the_results": {"notes": ["Two bands meet at the conduction bottom, to within 5 meV.", "Holes, whose edge lies at L: 5.32 mₑ in the ab plane and 94 along c, with a harmonic mean of 7.76. Their density-of-states mass, with all bands and valleys, is 12.6 mₑ. At the edge's own wavevector, the next band lies 0.09 eV lower. Among the states within 0.1 eV of the edge, that vertical distance falls to about 0.02 eV."]}, "run_times": {"this_property": ["r²SCAN single point with band energies, 5 runs (22 atoms, 36 k-points): from 15 s (bands at 31 k-points) to 65 s (bands at 320 k-points) on 16 vCPUs (Intel Xeon), summing to 3.3 min.", "BoltzTraP2, band interpolation and Boltzmann transport (22 atoms, 10 bands, 290 irreducible k-points): 5 s on 4 vCPUs (AMD EPYC).", "Together these used 53 vCPU-minutes."]}}